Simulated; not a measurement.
{"formula": "RbTiSeS2", "space_group": "P-1", "property": "Bader charges", "method": {"name": "r²SCAN+rVV10, with Bader's analysis of the density", "program": "our DFT code", "known_error": "In our tests on over 100 crystals, our DFT code's and VASP's mean charges of an element differed by 0.01 e in the median, and by about 0.3 e at most, in perchlorates, where our DFT code's match a calculation with all the electrons."}, "notes": ["Sites are numbered by element in the order of the structure's list, and are given only where an element's atoms differ by 0.05 e or more.", "A Bader charge is not an oxidation state: in a salt it's usually smaller, and in an alloy it also counts how the atoms share the space.", "Our own script averages the atoms' charges, and gives any maximum of the density on a bond between two like atoms of a non-metal or metalloid to those atoms."], "caution": "The crystal's structure or ground state is in some doubt; see the notes after the results.", "structure": {"cell": {"a": 6.31, "b": 6.323, "c": 7.992, "alpha": 92.18, "beta": 114.09, "gamma": 111.21}, "sites": [["Rb", "2i", 0.2259, 0.1572, 0.3791], ["Ti", "2i", 0.2262, 0.5135, 0.9389], ["Se", "2i", 0.2035, 0.6186, 0.6293], ["S", "2i", 0.2225, 0.6673, 0.2056], ["S", "2i", 0.3395, 0.211, 0.9759]], "relaxed_in": "r²SCAN+rVV10", "starting_structure": "a guess, made by putting other elements into another crystal's structure, and relaxing or resizing it with learned potentials"}, "values": {"mean_charges_e": {"Rb": 0.82, "Ti": 1.81, "Se": -0.58, "S": -1.03}, "charges_of_unlike_sites_e": {"S1": -1.06, "S2": -0.99}, "mean_basin_volumes_Å3": {"Rb": 27.6, "Ti": 9.8, "Se": 32.4, "S": 31.3}}, "ground_state": {"method": "r²SCAN+rVV10", "program": "our DFT code", "energy_above_hull_meV_per_atom": 12, "magnetic_order": "none"}, "notes_on_the_results": {"notes": ["The remaining notes are on the crystal's structure and ground state.", "At its size, the gap in r²SCAN+rVV10 is typically 20 to 40% too narrow, by our tests, and can be under half the real one."]}, "run_times": {"this_property": ["Our DFT code, r²SCAN+rVV10 single point with Bader charges (10 atoms, 168 k-points): 26 s on 16 vCPUs (Intel Xeon)."]}}